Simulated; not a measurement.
{"formula": "Y2MnO2Se2", "space_group": "P-4m2", "property": "surface energy and band edges", "of": {"face": "(1 0 1)", "terminations": ["Se, with MnO at 0.64 Å beneath it as cut", "Se, with O at 0.64 Å beneath it as cut"]}, "method": {"name": "r²SCAN on a slab", "program": "dft"}, "notes": ["The cut breaks 10.6 Y–Se (3.23 Å), 5.3 Y–O (2.23 Å) and 2.7 Mn–Se (2.52 Å) bonds per nm², for the two new faces together.", "The slab's two sides differ, so its energy and stress are their means, and any pair of numbers is in the order of the terminations.", "The slab is bare and stoichiometric. A learned potential (PET-OMat) chose its cut.", "The remaining notes are on the crystal's structure and ground state.", "r²SCAN can choose the wrong magnetic order, or give one to a crystal that really has none."], "caution": "Some of these results are doubtful; see the notes after them.", "values": {"mean_surface_energy_J_per_m2": null, "ionisation_energy_eV": null, "electron_affinity_eV": null}, "structure": {"cell": {"a": 3.857, "c": 8.95}, "sites": [["Y", "2g", 0, 0.5, 0.3753], ["Mn", "1a", 0, 0, 0], ["O", "1c", 0.5, 0.5, 0.5], ["O", "1d", 0, 0, 0.5], ["Se", "2g", 0, 0.5, 0.8184]], "relaxed_in": "r²SCAN", "starting_structure": "a guess, made by putting other elements into another crystal's structure, and relaxing or resizing it with learned potentials", "slab": {"atoms": 70, "thickness_A": 17.7, "surface_cell": {"a": 7.71, "b": 9.75, "gamma": 90.0}}}, "ground_state": {"method": "r²SCAN", "program": "dft", "energy_above_hull_meV_per_atom": 17, "magnetic_order": "antiferromagnetic"}, "notes_on_the_results": {"notes": ["As cut, the slab has an electric field inside, from a polar cut or from charge that passes between its sides, and it wasn't relaxed. Another termination of this face needn't have one. Such a field tilts a slab's levels, and makes its energy depend on its thickness. So its figures are unreliable, and none is given as a value.", "The remaining notes are on the crystal's structure and ground state.", "Learned potentials relaxed some other structures of this formula and put them higher, and DFT didn't calculate them, so one may still be lower.", "Without a U, the gap in r²SCAN of a compound with moments on an open d shell can be several times too narrow."], "on_the_method": {"known_error": "None applies, since it gives no value."}}, "run_times": {"this_property": ["The learned potential PET-OMat, first guess at the structure, which DFT may not use (14 atoms): 7 s on 4 vCPUs (Intel Xeon).", "The learned potential PET-OMat, screening and relaxations of candidate slabs, 7 runs: from 42 s (at most 96 atoms, 1 face) to 3.0 min (at most 96 atoms, 11 faces) on 16 vCPUs, summing to 10 min.", "r²SCAN single point, 23 runs (spin-polarised): from 16 s (14 atoms, 66 k-points) to 60 min (112 atoms, 32 k-points, cell with vacuum) on 16 vCPUs, summing to 2.7 h.", "r²SCAN single point, 4 runs (14 atoms, spin-polarised): from 25 s (48 k-points) to 2.1 min (120 k-points) on 4 vCPUs, summing to 5.0 min.", "r²SCAN single point, 3 runs (spin-polarised, cell with vacuum): from 10 min (112 atoms, 32 k-points) to 28 min (126 atoms, 24 k-points) on 32 vCPUs, summing to 54 min.", "r²SCAN relaxation in a fixed cell, 3 runs (spin-polarised, cell with vacuum): from 3.7 min (70 atoms, 6 k-points, 7 steps) to 17 min (112 atoms, 15 k-points, 4 steps) on 16 vCPUs (AMD EPYC), summing to 34 min.", "HSE06 single point with band energies (14 atoms, 32 k-points, bands at 2 k-points, spin-polarised): 44 s on 16 vCPUs (AMD EPYC).", "r²SCAN single point with band energies (14 atoms, 32 k-points, bands at 1 k-point, spin-polarised): 29 s on 4 vCPUs (Intel Xeon).", "HSE06 single point (70 atoms, 6 k-points, spin-polarised, cell with vacuum): 7.5 min on 32 vCPUs (AMD EPYC).", "Together these used 89 vCPU-hours.", "These runs were for 8 cuts of its faces together."]}}